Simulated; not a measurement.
{"title": "Ordered monolayers of R–SO₃H (R = octyl) on bare rutile SnO₂(110)", "method": "Plane-wave PAW DFT in VASP 6.6.1, at 0 K with no vibrations. rev-vdW-DF2 relaxed the structures, and r²SCAN+rVV10, optB88-vdW and BEEF-vdW are single points on those. The three vdW-DFs use VASP's recommended PAW datasets at 500 eV, and r²SCAN+rVV10 harder ones at 600 eV. The single points have real-space projectors, a dipole correction and on a metal a finer mesh of k-points than the relaxations. Smearing is Gaussian, of 0.15 eV on a metal and otherwise 0.03, and energies are extrapolated to none. At each density, rigid molecules with extended chains were packed from random starts, the learned potential PET-MAD-S with D3 relaxed and varied the best of those, and DFT relaxed the lowest few. The free molecule is the lowest of up to four conformers, with its chain extended. A second search on the potential began from the lowest arrangements of the heads and their protons that it had found with ethyl tails. Where a layer seemed to lie too high it had a further start, which was built from a like layer with another tail or on a like face, or came from a longer search on the potential.", "known_errors": "This kind of calculation missed our marks against measured monolayers, each of which was compared at its measured density, or else at the one with the lowest energy per molecule. For 33 layers the change of work function was off by 0.5 to 0.6 eV (69 to 87%, by the functional), mostly too negative, which is about as poor as guessing one value. Only 8 of those were measured from a clean face, and there rev-vdW-DF2 was off by 0.4 eV (56%). The tilts of 22 were off by 23° (109%), mostly too large. The thicknesses of 13 were off by 18%, and the densities of 18 by 19%, both mostly too small. The energies are unchecked. A second, harder search of 55 random layers found a packing over 0.1 eV lower for 3 of them, by up to 0.3 eV (16%). It moved their changes of work function, which depend strongly on the packing, by about 0.14 eV (12%) on average, and by up to 1.6 eV. Finer k-points moved 16 layers' energies by at most 0.02 eV (0.3% on average). The layer is a perfect crystal with at most three molecules in its cell, on a flat face. So small a cell can space the heads unevenly, which overstates a layer's crowding. A real layer has disordered chains, domains and pinholes, and may rebuild the face, as thiolates do on Cu, Ag and Au by binding adatoms. The search started from the stated form of the head, with acidic protons free to move, so another form may be lower. No barrier to forming the layer, or to its falling apart, was calculated. The energies leave out the entropy that a gas loses on binding, and any solvent, so they don't by themselves say which density forms. ", "face": {"name": "bare rutile SnO₂(110)", "made": "The slab was cut from the bulk crystal, with 4 trilayers, of which the lowest 2 are held. Its back is bare and relaxed. It keeps the lattice constants of r²SCAN+rVV10, and was relaxed again in each layer's own cell.", "caveat": "Binding on this face changes with the number of layers. On the bare slab, split water is bound about 0.1 eV (6%) more weakly than with five or six."}, "molecule": {"formula": "C₈H₁₈O₃S", "smiles": "OS(=O)(=O)CCCCCCCC", "R": "octyl"}, "equation": "R–SO₃H → RSO₃* + H*", "notation": "* marks what is on the face, and a negative energy is downhill from the clean face and the gas. The H* is on one of the face's anions. A tilt is from the face's normal, and the thickness runs from the clean face's highest atom to each molecule's highest, both other than H, and is averaged over the cell's molecules. The change of work function is that of the vacuum level over the face, against that under the slab. It leaves out band bending.", "layers": [{"molecules_per_nm²": 4.66, "area_per_molecule_Å²": 21.5, "molecules_in_the_cell": 2, "k_points": "3×3", "energy_of_the_equation_per_molecule_eV": {"rev-vdW-DF2": -2.65, "r²SCAN+rVV10": -2.97, "optB88-vdW": -3.05, "BEEF-vdW": -2.12}, "energy_per_area_in_rev-vdW-DF2_eV_per_nm²": -12.3, "change_of_work_function_eV": {"rev-vdW-DF2": -0.77, "r²SCAN+rVV10": -0.77, "optB88-vdW": -0.77, "BEEF-vdW": -0.66}, "tilt_of_each_tail_degrees": [33, 35], "thickness_Å": 10.9, "gauche_bonds_within_the_cell's_tails": 0, "each_molecule's_bonds_to_the_face_Å": ["O–Sn 2.12, O–Sn 2.17", "none"], "packings_relaxed_with_the_potential": 479, "DFT's_other_packings_above_it_eV_per_molecule": [0.0, 0.2], "notes_on_the_results": {"doubts": ["Not every molecule has a bond to the face, going by distances."]}}, {"molecules_per_nm²": 3.11, "area_per_molecule_Å²": 32.2, "molecules_in_the_cell": 2, "k_points": "2×3", "energy_of_the_equation_per_molecule_eV": {"rev-vdW-DF2": -3.21, "r²SCAN+rVV10": -3.62, "optB88-vdW": -3.63, "BEEF-vdW": -2.78}, "energy_per_area_in_rev-vdW-DF2_eV_per_nm²": -10.0, "change_of_work_function_eV": {"rev-vdW-DF2": -1.46, "r²SCAN+rVV10": -1.49, "optB88-vdW": -1.46, "BEEF-vdW": -1.38}, "tilt_of_each_tail_degrees": [59, 54], "thickness_Å": 7.5, "gauche_bonds_within_the_cell's_tails": 0, "each_molecule's_bonds_to_the_face_Å": ["O–Sn 2.11", "O–Sn 2.18, O–Sn 2.22"], "packings_relaxed_with_the_potential": 476, "DFT's_other_packings_above_it_eV_per_molecule": [0.08, 0.08, 0.08]}, {"molecules_per_nm²": 2.33, "area_per_molecule_Å²": 42.9, "molecules_in_the_cell": 1, "k_points": "3×3", "energy_of_the_equation_per_molecule_eV": {"rev-vdW-DF2": -3.46, "r²SCAN+rVV10": -3.94, "optB88-vdW": -3.86, "BEEF-vdW": -3.08}, "energy_per_area_in_rev-vdW-DF2_eV_per_nm²": -8.1, "change_of_work_function_eV": {"rev-vdW-DF2": -1.21, "r²SCAN+rVV10": -1.25, "optB88-vdW": -1.21, "BEEF-vdW": -1.17}, "tilt_of_each_tail_degrees": [65], "thickness_Å": 6.2, "gauche_bonds_within_the_cell's_tails": 0, "each_molecule's_bonds_to_the_face_Å": ["O–Sn 2.15, O–Sn 2.19"], "packings_relaxed_with_the_potential": 240, "DFT's_other_packings_above_it_eV_per_molecule": [0.0, 0.04]}], "between_the_densities": {"molecules_per_nm²_with_the_lowest_energy_per_molecule": {"rev-vdW-DF2": 2.33, "r²SCAN+rVV10": 2.33, "optB88-vdW": 2.33, "BEEF-vdW": 2.33}, "one_density_is_within_0.05_eV_of_the_lowest_in_every_method": true, "energy_of_each_added_molecule_eV": {"from 2.33 to 3.11 per nm²": {"rev-vdW-DF2": -2.5, "r²SCAN+rVV10": -2.7, "optB88-vdW": -2.9, "BEEF-vdW": -1.9}, "from 3.11 to 4.66 per nm²": {"rev-vdW-DF2": -1.5, "r²SCAN+rVV10": -1.7, "optB88-vdW": -1.9, "BEEF-vdW": -0.8}}, "note": "An added molecule's energy is a small difference between two layers, which magnifies their errors several times."}, "structure_of_one_layer": {"molecules_per_nm²": 3.11, "cell_Å": [[-9.087, 1.833, 0.0], [1.224, -7.332, 0.0], [0.0, 0.0, 48.0]], "atoms_Å": ["O -4.55 0.92 1.00 held", "Sn -2.62 -1.83 2.57 held", "Sn -2.01 -5.50 2.16 held", "O -2.03 0.10 2.29 held", "O -3.22 -3.77 2.29 held", "O -4.55 0.92 3.62 held", "O -2.62 -1.83 4.56 held", "Sn -4.55 0.92 5.63 held", "Sn -3.93 -2.75 5.90 held", "O -2.76 -4.42 5.74 held", "O -1.26 -6.58 5.75 held", "O -2.62 -1.83 7.17 held", "O -4.54 0.90 7.77", "Sn -2.62 -1.84 9.26", "Sn -2.01 -5.50 9.08", "O -2.05 0.15 9.23", "O -3.18 -3.82 9.16", "O -4.56 0.94 10.43", "O 0.07 -0.04 11.33", "Sn -4.53 0.92 12.50", "Sn -3.98 -2.79 12.67", "O -2.71 -4.43 12.52", "O -1.25 -6.62 12.45", "O -2.65 -1.78 13.97", "O -0.70 -4.58 1.00 held", "Sn -0.00 -0.00 2.57 held", "Sn 0.61 -3.67 2.16 held", "O -7.27 -3.56 2.29 held", "O -0.60 -1.94 2.29 held", "O -0.70 -4.58 3.62 held", "O -0.00 0.00 4.56 held", "Sn -0.70 -4.58 5.63 held", "Sn -1.31 -0.92 5.90 held", "O -0.14 -2.59 5.74 held", "O -7.72 -2.91 5.75 held", "O -0.00 -0.00 7.17 held", "O -0.69 -4.59 7.77", "Sn 0.01 -0.00 9.26", "Sn 0.62 -3.67 9.09", "O -7.30 -3.52 9.19", "O -0.56 -1.98 9.20", "O -0.69 -4.57 10.43", "O -5.24 -3.70 11.27", "Sn -0.67 -4.63 12.49", "Sn -1.29 -0.95 12.60", "O -0.12 -2.65 12.73", "O -7.74 -2.93 12.58", "O -0.06 0.02 13.98", "O -7.17 -0.92 1.00 held", "Sn -5.24 -3.67 2.57 held", "Sn -5.86 -0.00 2.16 held", "O -4.65 -1.73 2.29 held", "O -5.84 -5.60 2.29 held", "O -7.17 -0.92 3.62 held", "O -5.24 -3.67 4.56 held", "Sn -7.17 -0.92 5.63 held", "Sn -6.56 -4.58 5.90 held", "O -6.61 1.08 5.74 held", "O -5.10 -1.08 5.75 held", "O -5.24 -3.67 7.17 held", "O -7.16 -0.93 7.78", "Sn -5.24 -3.68 9.24", "Sn -5.85 -0.01 9.10", "O -4.67 -1.68 9.20", "O -5.81 -5.66 9.16", "O -7.17 -0.92 10.47", "O -2.61 -1.90 11.33", "Sn -7.13 -0.96 12.56", "Sn -6.50 -4.59 12.70", "O -6.58 1.02 12.66", "O -5.06 -1.05 12.52", "O -5.24 -3.68 13.95", "O 0.55 -1.60 15.89", "S 1.82 -2.36 15.99", "O 2.91 -1.65 16.62", "O 2.22 -2.93 14.65", "C 1.46 -3.82 16.95", "C 2.70 -4.62 17.32", "C 2.30 -5.82 18.17", "C 3.47 -6.61 18.73", "C 3.01 -7.83 19.54", "C 4.14 -8.71 20.05", "C 3.64 -9.94 20.81", "C 4.77 -10.86 21.28", "H 0.93 -3.44 17.85", "H 0.76 -4.40 16.33", "H 3.40 -3.97 17.88", "H 3.22 -4.95 16.40", "H 1.67 -6.51 17.56", "H 1.66 -5.48 19.01", "H 4.11 -6.96 17.89", "H 4.10 -5.96 19.37", "H 2.34 -8.43 18.90", "H 2.39 -7.48 20.39", "H 4.81 -8.12 20.71", "H 4.75 -9.04 19.19", "H 2.95 -10.51 20.16", "H 3.04 -9.62 21.68", "H 5.37 -11.20 20.42", "H 5.45 -10.34 21.97", "H 4.38 -11.76 21.80", "O -0.85 -4.98 14.68", "S -2.19 -5.18 15.37", "O -3.03 -6.19 14.64", "O -2.83 -3.91 15.64", "C -1.86 -5.95 16.95", "C -1.41 -7.40 16.92", "C -1.16 -7.87 18.36", "C -0.83 -9.36 18.47", "C -0.53 -9.78 19.92", "C -0.24 -11.27 20.09", "C 0.04 -11.67 21.54", "C 0.38 -13.16 21.69", "H -1.13 -5.28 17.43", "H -2.83 -5.85 17.46", "H -0.48 -7.51 16.32", "H -2.19 -8.01 16.44", "H -2.05 -7.65 18.97", "H -0.33 -7.29 18.80", "H -1.68 -9.96 18.08", "H 0.03 -9.60 17.82", "H -1.38 -9.49 20.57", "H 0.34 -9.20 20.28", "H 0.62 -11.55 19.46", "H -1.10 -11.85 19.71", "H -0.84 -11.42 22.16", "H 0.87 -11.06 21.93", "H -0.45 -13.79 21.33", "H 1.27 -13.42 21.10", "H 0.57 -13.42 22.74", "H 0.27 -0.57 14.75", "H -2.41 -2.39 14.72"]}, "run_times": ["rev-vdW-DF2 relaxation of a molecule in VASP, with the learned potential PET-MAD-S choosing the steps, 2 runs (30 atoms): 287 to 395 s each on 32 vCPUs (AMD EPYC).", "single points of a molecule in VASP, in rev-vdW-DF2, optB88-vdW, BEEF-vdW (30 atoms): 355 s on 32 vCPUs (AMD EPYC).", "single points of a molecule in VASP, in r²SCAN+rVV10 (30 atoms): 346 s on 32 vCPUs (AMD EPYC).", "search over packings with the learned potential PET-MAD-S and D3, 12 runs (72 to 132 atoms): 759 to 1,553 s each on 32 vCPUs (AMD EPYC, Intel Xeon).", "rev-vdW-DF2 relaxation in VASP, with the learned potential PET-MAD-S choosing the steps, 13 runs (72 to 132 atoms): 686 to 7,523 s each on 32 vCPUs (AMD EPYC, Intel Xeon).", "rev-vdW-DF2 relaxation in VASP, with the learned potential PET-MAD-S choosing the steps, 4 runs (48 atoms): 742 to 896 s each on 16 vCPUs (AMD EPYC, Intel Xeon).", "single points in VASP, in rev-vdW-DF2, optB88-vdW, BEEF-vdW, 4 runs (72 to 132 atoms): 1,119 to 1,702 s each on 32 vCPUs (AMD EPYC, Intel Xeon).", "single points in VASP, in r²SCAN+rVV10, 5 runs (48 to 132 atoms): 900 to 3,010 s each on 32 vCPUs (AMD EPYC, Intel Xeon).", "single points in VASP, in rev-vdW-DF2, with spin, 3 runs (78 to 132 atoms): 726 to 928 s each on 32 vCPUs (AMD EPYC, Intel Xeon).", "single points in VASP, in rev-vdW-DF2, optB88-vdW, BEEF-vdW (48 atoms): 1,268 s on 16 vCPUs (Intel Xeon).", "search over packings with the learned potential PET-MAD-S and D3, 6 runs (60 to 78 atoms): 226 to 651 s each on 16 vCPUs (AMD EPYC, Intel Xeon)."]}